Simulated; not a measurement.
{"formula": "Sr2P3", "space_group": "Pnna", "property": "Bader charges", "method": {"name": "r²SCAN, with Bader's analysis of the density", "program": "our DFT code", "known_error": "In our tests on over 100 crystals, our DFT code's and VASP's mean charges of an element differed by 0.01 e in the median, and by about 0.3 e at most, in perchlorates, where our DFT code's match a calculation with all the electrons."}, "notes": ["Sites are numbered by element in the order of the structure's list, and are given only where an element's atoms differ by 0.05 e or more.", "A Bader charge is not an oxidation state: in a salt it's usually smaller, and in an alloy it also counts how the atoms share the space.", "Our own script averages the atoms' charges, and gives any maximum of the density on a bond between two like atoms of a non-metal or metalloid to those atoms.", "Electrons between the atoms, as in an electride, count as an atom's unless the density has a maximum there."], "values": {"mean_charges_e": {"Sr": 1.41, "P": -0.94}, "charges_of_unlike_sites_e": {"P1": -1.11, "P2": -0.86}, "mean_basin_volumes_Å3": {"Sr": 19.1, "P": 28.3}}, "structure": {"cell": {"a": 13.704, "b": 5.99, "c": 5.995}, "sites": [["Sr", "4c", 0.25, 0, 0.0078], ["Sr", "4d", -0.0011, 0.25, 0.25], ["P", "4d", 0.4066, 0.25, 0.25], ["P", "8e", 0.1702, 0.0202, 0.5192]], "relaxed_in": "r²SCAN", "starting_structure": "a guess, made by putting other elements into another crystal's structure, and relaxing or resizing it with learned potentials"}, "ground_state": {"method": "r²SCAN", "program": "our DFT code", "energy_above_hull_meV_per_atom": 132, "magnetic_order": "none"}, "notes_on_the_results": {"notes": ["The remaining notes are on the crystal's structure and ground state.", "Another structure of this formula, one built by analogy with a form of Sr₂Sb₃, in space group P2_1/c, lies 99 meV per atom below the crystal."]}, "run_times": {"this_property": ["Our DFT code, r²SCAN single point with Bader charges (20 atoms, 196 k-points): 21 s on 16 vCPUs (AMD EPYC)."]}}